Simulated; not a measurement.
{"formula": "MnSi3P3", "space_group": "P2_1", "property": "band gap", "method": {"name": "HSE06, without phonons or spin–orbit coupling", "program": "dft", "known_error": "In our tests on 44 magnetic insulators of 3d metals, HSE06 missed the measured gap, mostly an edge of absorption, by 0.7 eV on average, and was usually too wide."}, "notes": ["The least direct gap is taken within one spin.", "HSE06's band edges were sought on its k-mesh, at points where the ground state's bands lie at or near their edges, and where its own levels pointed to a narrower gap. So a place that symmetry doesn't fix is usually taken from those bands, and is only rough.", "HSE06 can hold up moments and open a false gap in a compound that is really a metal, as many with one d electron or a mixed valence are.", "Coordinates of k are in the reciprocal axes of the conventional cell.", "The remaining notes are on the crystal's structure and ground state.", "r²SCAN can give a metal moments that are too large, or that the real one lacks, and can choose the wrong order."], "caution": "The crystal's structure or ground state is in some doubt; see the notes after the results.", "structure": {"cell": {"a": 6.053, "b": 5.821, "c": 13.038, "beta": 90.05}, "sites": [["Mn", "2a", 0.0015, 0, 0.1258], ["Mn", "2a", 0.4789, 0.5599, 0.3884], ["Si", "2a", 0.0634, 0.0221, 0.4314], ["Si", "2a", 0.0994, 0.8774, 0.9532], ["Si", "2a", 0.1715, -0.0014, 0.6796], ["Si", "2a", 0.3622, 0.4506, 0.9282], ["Si", "2a", 0.3718, 0.4662, 0.2183], ["Si", "2a", 0.4667, 0.4347, 0.6732], ["P", "2a", 0.0229, 0.6094, 0.1761], ["P", "2a", 0.1184, 0.6346, 0.4264], ["P", "2a", 0.1293, 0.6062, 0.7106], ["P", "2a", 0.3622, 0.0754, 0.1816], ["P", "2a", 0.404, 0.1836, 0.4459], ["P", "2a", 0.4466, 0.0577, 0.9291]], "relaxed_in": "r²SCAN", "starting_structure": "a guess, made by putting other elements into another crystal's structure, and relaxing or resizing it with learned potentials"}, "values": {"band_gap_eV": 0.65, "gap_type": "indirect", "valence_top_at": "zone-boundary point k = (0, 0, 0.5)", "conduction_bottom_at": "near k = (0.32, 0, −0.37)", "least_direct_gap_eV": 0.82, "least_direct_gap_at": "near k = (0.02, 0, 0.14)"}, "ground_state": {"method": "r²SCAN", "program": "dft", "energy_above_hull_meV_per_atom": 83, "band_gap_eV": 0.0, "magnetic_order": "ferromagnetic", "kind_of_order_is_decided_in_this_method": false}, "notes_on_the_results": {"notes": ["Both edges belong to the minority spin.", "The structure was relaxed as a metal's, since r²SCAN leaves it no gap.", "The remaining notes are on the crystal's structure and ground state.", "The magnetic order is undecided, since the lowest states are too close to rank with confidence."]}, "run_times": {"this_property": ["HSE06 single point with band energies, 4 runs (28 atoms, 36 k-points, spin-polarised): from 3.9 min (bands at 13 k-points) to 4.1 min (bands at 5 k-points) on 32 vCPUs (AMD EPYC), summing to 16 min.", "HSE06 single point (28 atoms, 36 k-points, spin-polarised): 3.6 min on 32 vCPUs (AMD EPYC).", "Together these used 10 vCPU-hours."]}}